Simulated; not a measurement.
{"material": "P6₃/mmc LiO(0001) on C2/c Ta₂O₅(100)", "family": "junctions of semiconductors and insulators", "design": {"substrate": "Ta2O5", "film": "LiO", "fit": 1}, "method": "One abrupt interface between two stoichiometric slabs in vacuum, at 0 K, with the film strained to the substrate. Indices are on the axes of each space group's standard setting. Each crystal was relaxed beforehand in r²SCAN+rVV10 in VASP. The learned potential PET-MAD ranked its faces and endings, and with D3 chose the arrangement, and but for magnetic metals and some other magnets set the film's thinning and inner displacements and each slab's far face, which DFT holds as they are. r²SCAN+rVV10 in our DFT code (PAW, 480 eV, dipole correction) relaxed up to 6 Å on each side of the interface, and the same atoms of each slab alone, for up to three pairs of endings. The values are those of the pair with the highest work of separation less the cost of its two cuts, which is the potential's less what the bare slabs gain in DFT. Band edges are those of the unstrained bulk crystals in HSE06, plus any spin–orbit shift from r²SCAN in VASP, lined up by the atoms' potentials in each slab's middle, and followed to the interface along any field there.", "check_against_measurements": {"summary": "The valence offsets were compared with published measurements on 103 pairs, whatever face was measured, and the conduction offsets on 40, many of them derived from measured gaps. They were 0.91 and 0.93 eV off (root mean square). Half of the valence offsets were within 0.38 eV, but 19 missed by over 1 eV, and the worst by 3.9 eV. Sorted afterwards, those with a face that is said to be made neutral by a partly filled plane, or with a warning of a field, did no better than predicting no change, and those with a gap of over 6 eV were about 1.2 eV off. The work and the dipole are unchecked. About a fifth of the library was added after this comparison: most of its magnets, ordered alloys and semimetals, every crystal of over 24 atoms, and those with Pr, Nd or a noble gas.", "properties": {"valence offset": {"bar": "missed, with a mean error in a change of 0.92 eV, against a bar of 0.35 and 1.76 for predicting no change", "least_change_taken_as_resolved": "0.95 eV"}, "conduction offset": {"bar": "missed, with a mean error in a change of 0.70 eV, against a bar of 0.35 and 1.42 for predicting no change", "least_change_taken_as_resolved": "0.95 eV"}}}, "known_limit": "Our DFT code often warns that a k-mesh, which is shifted off Γ, lacks the crystal's symmetry. For 107 bulk crystals with that warning, the HSE06 gaps were within 0.1 eV of VASP's. Its effect on the slabs is untested.", "warnings": ["This is the B form of Ta₂O₅, which is made under pressure, and not the form of usual films.", "Nothing tests how far the two crystals would react in time, or whether this interface could be grown. Other faces, endings or oxygen contents can give very different values."], "caution": "Some of these results are doubtful; see the notes after them.", "substrate": {"formula": "Ta2O5", "space_group": "C2/c", "lattice_lengths_A": [12.798, 4.838, 5.511], "face": "(100)", "cells_in_the_ending": 1, "outer_planes_before_relaxing": "O₂, Ta₂ at 0.8 Å, O₂ at 1.2 Å, O₂ at 2.5 Å", "on_the_relaxed_bare_face": "each element's outermost atom lies at a depth of 0.0 Å for O and 0.8 Å for Ta", "hse06_gap_eV": 4.69, "r2scan_rvv10_gap_without_spin_orbit_coupling_eV": 3.68, "spin_orbit_coupling_included": true, "bare_ionisation_energy_eV": 8.86, "bare_electron_affinity_eV": 4.18}, "film": {"formula": "LiO", "space_group": "P6_3/mmc", "lattice_lengths_A": [3.1, 3.1, 7.562], "face": "(0001)", "cells_in_the_ending": 2, "outer_planes_before_relaxing": "Li, O₂ at 1.1 Å, Li₂ at 1.9 Å, O₂ at 2.7 Å", "on_the_relaxed_bare_face": "each element's outermost atom lies at a depth of 0.0 Å for Li and 0.5 Å for O", "note": "The lattice lengths are the unstrained crystal's, and the bare levels the strained film's.", "hse06_gap_eV": 4.36, "r2scan_rvv10_gap_without_spin_orbit_coupling_eV": 2.72, "spin_orbit_coupling_included": false, "bare_ionisation_energy_eV": 4.56, "bare_electron_affinity_eV": 0.2}, "fit": "6 cells of LiO(0001) on 2 of Ta₂O₅(100), with [01-10] along [001], in 53.3 Å² and 204 atoms; the film is strained by +4.0% and +2.6% in the plane and −0.3% along its normal", "values": {"valence_offset_eV": 3.33, "conduction_offset_eV": 3.01, "work_of_separation_J_per_m2": 0.58, "shortest_distance_across_A": 1.91, "interface_dipole_eV": -0.97, "alignment": "staggered (type II), with the lower conduction edge in Ta₂O₅ and the higher valence edge in LiO"}, "standard_errors": {}, "definitions": {"valence_offset_eV": "The film's valence edge less the substrate's.", "conduction_offset_eV": "The film's conduction edge less the substrate's.", "work_of_separation_J_per_m2": "The energy to part the interface into two relaxed slabs, with the film still strained.", "shortest_distance_across_A": "The shortest distance between an atom of the substrate and one of the film.", "interface_dipole_eV": "How far joining raises the film's levels against the substrate's, from where a common vacuum level puts them."}, "search": ["the learned potential PET-MAD, with D3's dispersion, relaxed 32 placings, and has a work of separation of 0.94 J/m² for this one", "Ta₂O₅ ends, before relaxing and in one cell of its face, in O₂, Ta₂ at 0.8 Å, O₂ at 1.2 Å, O₂ at 2.5 Å", "LiO(0001) is made neutral by a partly filled outer plane, and ends, before relaxing and in 2 cells of its face, in Li, O₂ at 1.1 Å, Li₂ at 1.9 Å, O₂ at 2.7 Å"], "other_endings": [], "bonding": "shortest distance across 1.91 Å (Li–O, the film's atom first); contacts within 1.17 times their covalent radii and 0.7 Å of both atoms' shortest: Li–O 5.6 per nm² at 1.91–2.06 Å", "structure": {"cell_A": [[0.0, 5.511, 0.0], [-9.676, 0.0, 0.0], [0.0, 0.0, 50.4]], "symbols": "O O Ta Ta O O O O O O Ta Ta O O O O Ta Ta O O O O O O Ta Ta O O O O Ta Ta O O O O O O Ta Ta O O O O Ta Ta O O O O O O Ta Ta O O O O Ta Ta O O O O O O Ta Ta O O O O Ta Ta O O O O O O Ta Ta O O Li O O Li Li O O Li Li O O Li Li O O Li Li O O Li Li O O Li Li O O Li Li O O Li Li O O Li Li O O Li Li O O Li Li O O Li Li O O Li Li O O Li Li O O Li Li O O Li Li O O Li Li O O Li Li O O Li Li O O Li Li O O Li Li O O Li Li O O Li Li O O Li Li O O Li Li O O Li Li O O Li Li O O Li Li O O Li Li O O Li", "substrate_atoms": 84, "positions_from_the_learned_potential_A": [[-4.7, 5.14, 6.59], [-0.15, 2.39, 6.59], [-3.76, 3.65, 7.4], [-1.08, 0.89, 7.39], [-2.57, 2.12, 7.4], [-2.28, 4.88, 7.4], [-0.5, 0.99, 9.19], [-4.35, 3.74, 9.19], [-2.14, 2.86, 10.53], [-2.7, 0.11, 10.53], [-1.19, 1.34, 10.92], [-3.64, 4.09, 10.92], [-0.35, 5.05, 11.74], [-4.49, 2.29, 11.74], [-2.07, 1.22, 12.84], [-2.77, 3.98, 12.84], [-1.23, 4.94, 13.66], [-3.61, 2.19, 13.66], [-0.27, 3.41, 14.04], [-4.56, 0.66, 14.04], [-2.88, 2.55, 15.39], [-1.96, 5.3, 15.39], [-4.56, 4.44, 16.73], [-0.27, 1.68, 16.73], [-3.61, 2.91, 17.12], [-1.23, 0.15, 17.12], [-2.77, 1.12, 17.94], [-2.07, 3.88, 17.94], [-4.49, 2.81, 19.06], [-0.36, 0.05, 19.06], [-3.63, 0.98, 19.81], [-1.21, 3.73, 19.81], [-2.72, 4.97, 20.27], [-2.13, 2.21, 20.27], [-0.45, 4.1, 21.55], [-4.42, 1.4, 21.53], [-2.28, 0.28, 23.17], [-2.63, 3.06, 23.27], [-1.11, 4.22, 23.28], [-3.75, 1.5, 23.26], [-0.22, 2.68, 24.13], [-4.62, 0.0, 24.18], [-9.54, 5.14, 6.59], [-4.99, 2.39, 6.59], [-8.6, 3.65, 7.4], [-5.92, 0.89, 7.39], [-7.41, 2.12, 7.4], [-7.12, 4.88, 7.4], [-5.33, 0.99, 9.19], [-9.18, 3.74, 9.19], [-6.98, 2.86, 10.53], [-7.54, 0.11, 10.53], [-6.03, 1.34, 10.92], [-8.48, 4.09, 10.92], [-5.19, 5.05, 11.74], [-9.33, 2.29, 11.74], [-6.91, 1.22, 12.84], [-7.6, 3.98, 12.84], [-6.07, 4.94, 13.66], [-8.44, 2.19, 13.66], [-5.11, 3.41, 14.04], [-9.4, 0.66, 14.04], [-7.72, 2.55, 15.39], [-6.8, 5.3, 15.39], [-9.4, 4.44, 16.73], [-5.11, 1.68, 16.73], [-8.44, 2.91, 17.12], [-6.07, 0.15, 17.12], [-7.6, 1.12, 17.94], [-6.91, 3.88, 17.94], [-9.33, 2.79, 19.06], [-5.18, 0.04, 19.06], [-8.47, 0.99, 19.83], [-6.04, 3.75, 19.85], [-7.55, 4.97, 20.22], [-6.98, 2.23, 20.25], [-5.45, 4.19, 21.65], [-9.09, 1.29, 21.65], [-7.15, 0.23, 23.89], [-7.43, 3.0, 23.34], [-5.94, 4.21, 23.46], [-8.61, 1.48, 23.43], [-4.99, 2.73, 24.17], [-9.66, 5.46, 24.22], [-5.53, 3.1, 43.81], [-8.75, 1.38, 43.14], [-7.14, 3.98, 43.3], [-7.14, 2.06, 42.4], [-5.53, 5.09, 42.63], [-8.76, 1.28, 41.62], [-7.14, 3.97, 41.77], [-5.53, 3.1, 40.61], [-7.15, 0.32, 40.57], [-7.14, 2.16, 39.49], [-5.53, 4.91, 39.49], [-8.76, 1.24, 38.72], [-7.14, 4.0, 38.72], [-7.14, 2.16, 37.95], [-5.53, 4.91, 37.95], [-5.53, 3.08, 36.84], [-7.14, 0.33, 36.84], [-8.76, 1.25, 35.72], [-7.14, 4.0, 35.72], [-7.14, 2.17, 34.95], [-5.53, 4.92, 34.95], [-8.76, 1.25, 34.18], [-7.14, 4.0, 34.18], [-5.53, 3.08, 33.06], [-7.14, 0.33, 33.06], [-7.14, 2.16, 31.95], [-5.53, 4.91, 31.95], [-8.76, 1.24, 31.18], [-7.14, 4.0, 31.18], [-7.14, 2.15, 30.43], [-5.53, 4.91, 30.44], [-5.51, 3.04, 29.28], [-7.15, 0.37, 29.24], [-8.73, 1.25, 28.17], [-7.14, 4.04, 28.23], [-7.13, 2.31, 27.23], [-5.54, 4.83, 27.51], [-8.73, 1.2, 26.66], [-7.13, 4.12, 26.71], [-7.09, 0.33, 25.91], [-8.75, 3.1, 43.81], [-2.3, 1.38, 43.14], [-0.69, 3.98, 43.3], [-0.69, 2.06, 42.4], [-8.76, 5.09, 42.63], [-2.31, 1.28, 41.62], [-0.69, 3.97, 41.77], [-8.76, 3.1, 40.61], [-0.7, 0.32, 40.57], [-0.69, 2.16, 39.49], [-8.76, 4.91, 39.49], [-2.31, 1.24, 38.72], [-0.69, 4.0, 38.72], [-0.69, 2.16, 37.95], [-8.76, 4.91, 37.95], [-8.76, 3.08, 36.84], [-0.69, 0.33, 36.84], [-2.31, 1.25, 35.72], [-0.69, 4.0, 35.72], [-0.69, 2.17, 34.95], [-8.76, 4.92, 34.95], [-2.31, 1.25, 34.18], [-0.69, 4.0, 34.18], [-8.76, 3.08, 33.06], [-0.69, 0.33, 33.06], [-0.69, 2.16, 31.95], [-8.76, 4.91, 31.95], [-2.31, 1.24, 31.18], [-0.69, 4.0, 31.18], [-0.69, 2.15, 30.43], [-8.75, 4.91, 30.43], [-8.78, 3.07, 29.25], [-0.68, 0.37, 29.22], [-2.32, 1.24, 28.08], [-0.71, 4.06, 28.3], [-0.72, 2.34, 27.15], [-8.74, 4.84, 27.41], [-2.33, 1.17, 26.56], [-0.7, 4.16, 26.79], [-0.65, 0.35, 25.94], [-2.3, 3.1, 43.81], [-5.53, 1.38, 43.14], [-3.91, 3.98, 43.3], [-3.92, 2.06, 42.4], [-2.31, 5.09, 42.63], [-5.53, 1.28, 41.62], [-3.92, 3.97, 41.77], [-2.31, 3.1, 40.61], [-3.92, 0.32, 40.57], [-3.92, 2.16, 39.49], [-2.31, 4.91, 39.49], [-5.53, 1.24, 38.72], [-3.92, 4.0, 38.72], [-3.92, 2.16, 37.95], [-2.31, 4.91, 37.95], [-2.31, 3.08, 36.84], [-3.92, 0.33, 36.84], [-5.53, 1.25, 35.72], [-3.92, 4.0, 35.72], [-3.92, 2.17, 34.95], [-2.31, 4.92, 34.95], [-5.53, 1.25, 34.18], [-3.92, 4.0, 34.18], [-2.31, 3.08, 33.06], [-3.92, 0.33, 33.06], [-3.92, 2.16, 31.95], [-2.31, 4.91, 31.95], [-5.53, 1.24, 31.18], [-3.92, 4.0, 31.18], [-3.91, 2.15, 30.43], [-2.3, 4.91, 30.43], [-2.33, 3.08, 29.26], [-3.94, 0.36, 29.26], [-5.54, 1.21, 28.25], [-3.92, 4.04, 28.34], [-3.93, 2.26, 27.18], [-2.32, 4.85, 27.45], [-5.53, 1.17, 26.74], [-3.93, 4.08, 26.84], [-4.02, 0.19, 25.97]], "relaxed_positions_A": [[-4.7, 5.14, 6.59], [-0.15, 2.39, 6.59], [-3.76, 3.65, 7.4], [-1.08, 0.89, 7.39], [-2.57, 2.12, 7.4], [-2.28, 4.88, 7.4], [-0.5, 0.99, 9.19], [-4.35, 3.74, 9.19], [-2.14, 2.86, 10.53], [-2.7, 0.11, 10.53], [-1.19, 1.34, 10.92], [-3.64, 4.09, 10.92], [-0.35, 5.05, 11.74], [-4.49, 2.29, 11.74], [-2.07, 1.22, 12.84], [-2.77, 3.98, 12.84], [-1.23, 4.94, 13.66], [-3.61, 2.19, 13.66], [-0.27, 3.41, 14.04], [-4.56, 0.66, 14.04], [-2.88, 2.55, 15.39], [-1.96, 5.3, 15.39], [-4.56, 4.44, 16.73], [-0.27, 1.68, 16.73], [-3.61, 2.91, 17.12], [-1.23, 0.15, 17.12], [-2.77, 1.12, 17.94], [-2.07, 3.88, 17.94], [-4.49, 2.83, 19.06], [-0.36, 0.06, 19.06], [-3.64, 1.01, 19.83], [-1.2, 3.77, 19.83], [-2.71, 4.99, 20.26], [-2.13, 2.23, 20.26], [-0.45, 4.1, 21.56], [-4.41, 1.4, 21.55], [-2.27, 0.28, 23.14], [-2.64, 3.06, 23.27], [-1.12, 4.22, 23.31], [-3.74, 1.5, 23.3], [-0.24, 2.67, 24.12], [-4.61, -0.02, 24.17], [-9.54, 5.14, 6.59], [-4.99, 2.39, 6.59], [-8.6, 3.65, 7.4], [-5.92, 0.89, 7.39], [-7.41, 2.12, 7.4], [-7.12, 4.88, 7.4], [-5.33, 0.99, 9.19], [-9.18, 3.74, 9.19], [-6.98, 2.86, 10.53], [-7.54, 0.11, 10.53], [-6.03, 1.34, 10.92], [-8.48, 4.09, 10.92], [-5.19, 5.05, 11.74], [-9.33, 2.29, 11.74], [-6.91, 1.22, 12.84], [-7.6, 3.98, 12.84], [-6.07, 4.94, 13.66], [-8.44, 2.19, 13.66], [-5.11, 3.41, 14.04], [-9.4, 0.66, 14.04], [-7.72, 2.55, 15.39], [-6.8, 5.3, 15.39], [-9.4, 4.44, 16.73], [-5.11, 1.68, 16.73], [-8.44, 2.91, 17.12], [-6.07, 0.15, 17.12], [-7.6, 1.12, 17.94], [-6.91, 3.88, 17.94], [-9.33, 2.8, 19.05], [-5.19, 0.05, 19.05], [-8.48, 1.02, 19.86], [-6.03, 3.78, 19.88], [-7.54, 4.99, 20.22], [-6.98, 2.25, 20.25], [-5.44, 4.19, 21.67], [-9.08, 1.29, 21.66], [-7.14, 0.24, 23.86], [-7.45, 3.01, 23.3], [-5.94, 4.2, 23.49], [-8.6, 1.49, 23.47], [-5.02, 2.71, 24.16], [-9.65, 5.45, 24.2], [-5.53, 3.1, 43.78], [-8.75, 1.38, 43.11], [-7.14, 3.98, 43.27], [-7.14, 2.06, 42.37], [-5.53, 5.09, 42.6], [-8.76, 1.28, 41.59], [-7.14, 3.97, 41.74], [-5.53, 3.1, 40.58], [-7.15, 0.32, 40.55], [-7.14, 2.16, 39.46], [-5.53, 4.92, 39.46], [-8.76, 1.24, 38.69], [-7.14, 4.0, 38.69], [-7.14, 2.16, 37.92], [-5.53, 4.91, 37.92], [-5.53, 3.08, 36.81], [-7.14, 0.33, 36.81], [-8.76, 1.25, 35.69], [-7.14, 4.01, 35.69], [-7.14, 2.17, 34.92], [-5.53, 4.92, 34.92], [-8.76, 1.25, 34.15], [-7.14, 4.01, 34.15], [-5.53, 3.08, 33.03], [-7.14, 0.33, 33.03], [-7.14, 2.16, 31.92], [-5.53, 4.92, 31.92], [-8.76, 1.24, 31.15], [-7.14, 4.0, 31.15], [-7.14, 2.16, 30.39], [-5.53, 4.91, 30.4], [-5.5, 3.03, 29.29], [-7.14, 0.37, 29.24], [-8.72, 1.28, 28.05], [-7.13, 4.04, 28.15], [-7.12, 2.3, 27.24], [-5.54, 4.81, 27.5], [-8.73, 1.18, 26.53], [-7.14, 4.1, 26.62], [-7.08, 0.33, 25.92], [-8.75, 3.1, 43.78], [-2.3, 1.38, 43.11], [-0.69, 3.98, 43.27], [-0.69, 2.06, 42.37], [-8.76, 5.09, 42.6], [-2.3, 1.28, 41.59], [-0.69, 3.97, 41.74], [-8.76, 3.1, 40.58], [-0.7, 0.32, 40.55], [-0.69, 2.16, 39.46], [-8.76, 4.92, 39.46], [-2.31, 1.24, 38.69], [-0.69, 4.0, 38.69], [-0.69, 2.16, 37.92], [-8.76, 4.91, 37.92], [-8.76, 3.08, 36.81], [-0.69, 0.33, 36.81], [-2.31, 1.25, 35.69], [-0.69, 4.01, 35.69], [-0.69, 2.17, 34.92], [-8.76, 4.92, 34.92], [-2.31, 1.25, 34.15], [-0.69, 4.01, 34.15], [-8.76, 3.08, 33.03], [-0.69, 0.33, 33.03], [-0.69, 2.16, 31.92], [-8.76, 4.92, 31.92], [-2.31, 1.24, 31.15], [-0.69, 4.0, 31.15], [-0.7, 2.16, 30.39], [-8.76, 4.92, 30.39], [-8.77, 3.08, 29.25], [-0.67, 0.34, 29.23], [-2.33, 1.24, 27.94], [-0.71, 4.05, 28.23], [-0.71, 2.33, 27.16], [-8.74, 4.83, 27.37], [-2.35, 1.15, 26.41], [-0.69, 4.14, 26.71], [-0.67, 0.35, 25.93], [-2.3, 3.1, 43.78], [-5.53, 1.38, 43.11], [-3.91, 3.98, 43.27], [-3.92, 2.06, 42.37], [-2.31, 5.09, 42.6], [-5.53, 1.28, 41.59], [-3.92, 3.97, 41.74], [-2.31, 3.1, 40.58], [-3.92, 0.32, 40.55], [-3.92, 2.16, 39.46], [-2.31, 4.92, 39.46], [-5.53, 1.24, 38.69], [-3.92, 4.0, 38.69], [-3.92, 2.16, 37.92], [-2.31, 4.91, 37.92], [-2.31, 3.08, 36.81], [-3.92, 0.33, 36.81], [-5.53, 1.25, 35.69], [-3.92, 4.01, 35.69], [-3.92, 2.17, 34.92], [-2.31, 4.92, 34.92], [-5.53, 1.25, 34.15], [-3.92, 4.01, 34.15], [-2.31, 3.08, 33.03], [-3.92, 0.33, 33.03], [-3.92, 2.16, 31.92], [-2.31, 4.92, 31.92], [-5.53, 1.24, 31.15], [-3.92, 4.0, 31.15], [-3.91, 2.15, 30.39], [-2.31, 4.92, 30.4], [-2.32, 3.1, 29.27], [-3.94, 0.34, 29.26], [-5.54, 1.21, 28.21], [-3.92, 4.02, 28.29], [-3.94, 2.26, 27.21], [-2.32, 4.83, 27.42], [-5.53, 1.16, 26.7], [-3.94, 4.05, 26.78], [-4.02, 0.19, 25.99]], "largest_force_eV_per_A": 0.073}, "notes_on_the_results": {"warnings": ["The slab of Ta₂O₅ carries a field, by which its levels are put 0.17 eV lower at the interface than in its middle. The values are less sure for that.", "In the slab of LiO, the elements' potentials have shifted from the bulk's by amounts that differ by 0.26 eV, and their mean places its edges.", "LiO's bare levels, and so the dipole, are those of its partly filled plane, and may be far from a real surface's. So may the line-up, where the crystals hardly bond."]}, "run_times": ["structure search with the learned potential PET-MAD and D3 (204 atoms): 335 s on 16 vCPUs (Intel Xeon).", "r²SCAN+rVV10 potentials and edges of a bulk crystal in our DFT code, 2 runs (8 to 14 atoms): 4 to 9 s each on 16 vCPUs (AMD EPYC, Intel Xeon).", "HSE06 band edges of a bulk crystal in our DFT code, 2 runs (8 to 14 atoms): 3 to 10 s each on 16 vCPUs (AMD EPYC).", "r²SCAN+rVV10 relaxation of a slab in our DFT code, 3 runs (84 to 204 atoms): 74 to 588 s each on 16 vCPUs (AMD EPYC).", "r²SCAN+rVV10 single point of a slab in our DFT code, 3 runs (84 to 204 atoms): 20 to 189 s each on 16 vCPUs (AMD EPYC, Intel Xeon)."]}